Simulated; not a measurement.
{"series": "Adsorption of the hydrides of Si, P, S and Cl on α-cristobalite SiO₂(101) with 4.9 Si–H per nm², beyond DFT", "what_changes": "the element", "about": "These values are gathered from the members' own records, and the series may have further members that aren't given here. A pair of members is compared in the methods that have both. The methods disagree on it if two put it in opposite orders, each by more than any stated margin, and it's otherwise too close to tell if one is within that margin. Signs are counted likewise. A percentage is null where the mean size is within the margin. Agreement between methods doesn't show that they're right.", "quantities": [{"quantity": "adsorption energy, in eV", "methods_and_checks": ["Plane-wave PAW DFT, with one adsorbate in a periodic slab's cell. A learned potential proposed the poses, r²SCAN+rVV10 relaxed the best, and the other functionals took its lowest structure, which they relaxed again on metals and left as it was elsewhere, so another form may be lower in them. Each value is for the lowest structure found in which the adsorbate stays whole, counted from the clean slab and the free adsorbate, and is negative for binding. A member that reacted in every start, or in effect in its lowest structure, is missing. Reactions weren't searched for and no barrier was calculated, so a member with no remark on a lower product may be only metastable too. Members can also differ in their cell, as each one's coverage shows, and unlike surfaces in their slab's thickness and in how fully they're ended. The methods beyond DFT are single points on r²SCAN+rVV10's structures. The RPA takes the whole slab and PBEsol's orbitals, and rSE adds renormalised single excitations. A CCSD(T)-corrected value is RPA+rSE's on the slab, or failing that r²SCAN+rVV10's, plus CCSD(T)'s difference from it on a capped cluster."], "members": [{"member": "SiH4", "note": "0.6 per nm²; no bond to the surface; in r²SCAN+rVV10 its class is unchecked against measurements; in CCSD(T) its class is unchecked against measurements", "CCSD(T)-corrected": -0.16, "RPA+rSE": -0.17, "RPA": -0.12, "r²SCAN+rVV10": -0.18, "rev-vdW-DF2": -0.16, "RPBE-D3": -0.18, "HSE06-D3": -0.24, "ωB97M-V": -0.21}, {"member": "H2S", "note": "0.6 per nm²; no bond to the surface; in r²SCAN+rVV10 its class is unchecked against measurements; in CCSD(T) its class is unchecked against measurements", "CCSD(T)-corrected": -0.2, "RPA+rSE": -0.21, "RPA": -0.14, "r²SCAN+rVV10": -0.22, "rev-vdW-DF2": -0.19, "RPBE-D3": -0.24, "HSE06-D3": -0.26, "ωB97M-V": -0.23}, {"member": "HCl", "note": "0.6 per nm²; hydrogen-bonded; in r²SCAN+rVV10 its class is unchecked against measurements; in CCSD(T) its class is unchecked against measurements", "CCSD(T)-corrected": -0.22, "RPA+rSE": -0.24, "RPA": -0.17, "r²SCAN+rVV10": -0.26, "rev-vdW-DF2": -0.23, "RPBE-D3": -0.24, "HSE06-D3": -0.27, "ωB97M-V": -0.25}], "agreement": {"margin": 0.05, "all methods": {"on_each_member's_sign": {"agree": 3, "disagree": 0}, "on_each_pair's_order": {"agree": 0, "disagree": 0, "too_close_to_tell": 3}}, "RPA+rSE against CCSD(T)-corrected": {"on_each_member's_sign": {"agree": 3, "disagree": 0}, "on_each_pair's_order": {"agree": 1, "disagree": 0, "too_close_to_tell": 2}, "mean_difference": -0.0133, "mean_absolute_difference_as_percent_of_the_mean_size": 6.9, "mean_absolute_difference_in_changes_between_members_as_percent_of_their_mean_size": null}, "RPA against CCSD(T)-corrected": {"on_each_member's_sign": {"agree": 3, "disagree": 0}, "on_each_pair's_order": {"agree": 0, "disagree": 0, "too_close_to_tell": 3}, "mean_difference": 0.05, "mean_absolute_difference_as_percent_of_the_mean_size": 25.9, "mean_absolute_difference_in_changes_between_members_as_percent_of_their_mean_size": null}, "r²SCAN+rVV10 against CCSD(T)-corrected": {"on_each_member's_sign": {"agree": 3, "disagree": 0}, "on_each_pair's_order": {"agree": 1, "disagree": 0, "too_close_to_tell": 2}, "mean_difference": -0.0267, "mean_absolute_difference_as_percent_of_the_mean_size": 13.8, "mean_absolute_difference_in_changes_between_members_as_percent_of_their_mean_size": null}, "rev-vdW-DF2 against CCSD(T)-corrected": {"on_each_member's_sign": {"agree": 3, "disagree": 0}, "on_each_pair's_order": {"agree": 1, "disagree": 0, "too_close_to_tell": 2}, "mean_difference": 0.0, "mean_absolute_difference_as_percent_of_the_mean_size": 3.4, "mean_absolute_difference_in_changes_between_members_as_percent_of_their_mean_size": null}, "RPBE-D3 against CCSD(T)-corrected": {"on_each_member's_sign": {"agree": 3, "disagree": 0}, "on_each_pair's_order": {"agree": 1, "disagree": 0, "too_close_to_tell": 2}, "mean_difference": -0.0267, "mean_absolute_difference_as_percent_of_the_mean_size": 13.8, "mean_absolute_difference_in_changes_between_members_as_percent_of_their_mean_size": null}, "HSE06-D3 against CCSD(T)-corrected": {"on_each_member's_sign": {"agree": 3, "disagree": 0}, "on_each_pair's_order": {"agree": 0, "disagree": 0, "too_close_to_tell": 3}, "mean_difference": -0.0633, "mean_absolute_difference_as_percent_of_the_mean_size": 32.8, "mean_absolute_difference_in_changes_between_members_as_percent_of_their_mean_size": null}, "ωB97M-V against CCSD(T)-corrected": {"on_each_member's_sign": {"agree": 3, "disagree": 0}, "on_each_pair's_order": {"agree": 0, "disagree": 0, "too_close_to_tell": 3}, "mean_difference": -0.0367, "mean_absolute_difference_as_percent_of_the_mean_size": 19.0, "mean_absolute_difference_in_changes_between_members_as_percent_of_their_mean_size": null}}}]}